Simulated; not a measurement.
{"property": "segregation of a dopant, solute or vacancy to a planar fault", "host": "Si", "host_structure": "hexagonal-diamond", "fault": "I3 (T2) stacking fault on (0 0 0 1)", "guest": "interstitial Li, at a charge of +1", "series": ["Interstitials at the I3 (T2) stacking fault on (0 0 0 1) in hexagonal-diamond Si"], "definition": "A segregation energy is that of the cell with the guest at a site, less that with it at the reference, 15.8 Å from the fault's middle. A negative one means that the fault binds the guest. The cell has a uniform background of opposite charge, and no free carriers. The record is for this charge alone, which needn't be the stable one.", "method": "r²SCAN in VASP 6.6.1, with plane waves and PAW, in a fixed periodic cell of 240 sites, in which the faults lie 32 Å apart and the guest 13.3 Å from its images. The learned potential PET-MAD, which knows no charge, relaxed 18 starts, in the empty spheres and bonds near the fault and far from it. r²SCAN relaxed every atom from 12 starts, among them the potential's lowest forms, shaken and without symmetry. It took the PAW files Si and Li_sv, and our own optimiser moved the atoms. Any Bader charges are critic2's, on VASP's grid, and any moments are within the PAW spheres. The plane waves had a cutoff of 520 eV, with Gaussian smearing of 0.01 eV, and energies are taken to zero width. The k-mesh was 2×2×1, shifted off Γ. Each final structure was run with and without spin, unless it had closed shells and a gap of over 0.4 eV, and the lower state kept. HSE06 and PBEsol repeated the main sites as single points on r²SCAN's structures, at 520 and 520 eV. The structures were scaled by 0.999 for PBEsol, which brings the pure host to that functional's own volume. HSE06 began from r²SCAN's spin, at the one k-point (¼, ¼, ¼) and with a coarser grid for the orbitals, and its energies add r²SCAN's change from those to its own mesh and grid. There is no spin–orbit coupling, and no vibration or temperature. Neighbours are listed out to 2.87 Å, or to 1.22 times the nearest one's distance if that is more. The clean fault's and the perfect crystal's values are from smaller cells, with their own meshes and cutoffs. VASP's warning BRMIX is harmless where it comes from starting a charged cell with neutral atoms' densities.", "known_errors": "No segregation energy has been checked against a measurement. Wider or longer cells moved ten guests' energies by 0.003 eV (3%) on average, and at most by 0.019. A search with about three times the starts, and harder shakes, changed one of 32 cases drawn at random by over 0.01 eV: an interstitial H, by 0.08. None of those guests had a lone pair. Any checks and tests that are quoted were made in another program, our DFT code, on like cells. On 33 cases in semiconductors, the two programs' segregation energies differed on average by 0.005 eV (2%) in r²SCAN and 0.004 (2%) in HSE06, and at most by 0.04 of 1.5 eV.", "segregation_energy_on_the_lowest_site_found_in_or_beside_the_fault_eV": {"r2SCAN": 0.015, "HSE06": 0.014, "PBEsol": 0.015}, "agreement": "The methods agree on the sign. They span 0.001, or 7% of their mean size.", "sites": [{"height_ang": 0.01, "segregation_energy_eV": {"r2SCAN": 0.015, "HSE06": 0.014, "PBEsol": 0.015}, "r2SCAN": {"neighbours_ang": "2 Si at 2.561, 3 Si at 2.570, 1 Si at 2.581, 1 Si at 2.961, 3 Si at 2.973, 2 Si at 2.986", "bader_charge_e": 0.9, "gap_on_a_mesh_that_misses_the_band_edges_eV": 0.74}}, {"height_ang": 2.77, "segregation_energy_eV": {"r2SCAN": 0.126}, "r2SCAN": {"neighbours_ang": "1 Si at 2.426, 2 Si at 2.433, 1 Si at 2.439, 1 Si at 2.723, 3 Si at 2.731, 1 Si at 2.737, 1 Si at 2.743", "bader_charge_e": 0.8, "gap_on_a_mesh_that_misses_the_band_edges_eV": 0.75}}, {"height_ang": 3.54, "segregation_energy_eV": {"r2SCAN": 0.126}, "r2SCAN": {"neighbours_ang": "2 Si at 2.431, 2 Si at 2.436, 2 Si at 2.724, 1 Si at 2.729, 2 Si at 2.739, 1 Si at 2.743", "bader_charge_e": 0.8, "gap_on_a_mesh_that_misses_the_band_edges_eV": 0.75}}, {"height_ang": -12.64, "segregation_energy_eV": {"r2SCAN": 0.0}, "r2SCAN": {"neighbours_ang": "4 Si at 2.563, 1 Si at 2.576, 1 Si at 2.581, 1 Si at 2.963, 1 Si at 2.970, 2 Si at 2.979, 2 Si at 2.986", "bader_charge_e": 0.9, "gap_on_a_mesh_that_misses_the_band_edges_eV": 0.86}}, {"height_ang": -15.81, "role": "the reference", "stands_at_eV": 0.0, "r2SCAN": {"neighbours_ang": "1 Si at 2.555, 1 Si at 2.562, 2 Si at 2.569, 2 Si at 2.577, 2 Si at 2.966, 3 Si at 2.979, 1 Si at 2.994", "bader_charge_e": 0.9, "gap_on_a_mesh_that_misses_the_band_edges_eV": 0.88}}], "clean_fault_r2SCAN": {"energy_mJ_per_m2": -84.4, "expansion_along_the_normal_ang": -0.052, "volume_for_each_site_ang3": 20.08}, "perfect_crystal_r2SCAN": {"space_group": "P6_3/mmc (194)", "unstrained_cell_to_which_the_indices_refer": {"a_ang": 3.829, "b_ang": 3.829, "c_ang": 6.337, "alpha": 90.0, "beta": 90.0, "gamma": 120.0}, "bulk_modulus_at_fixed_shape_and_sites_GPa": 97, "unstrained_gap_on_its_own_denser_mesh_eV": 0.62}, "structures_r2SCAN": {"about": "The atoms are those nearest the guest, in Å from it, with z along the fault's normal.", "cell_ang": [[11.487, -6.632, 0.0], [0.0, 13.264, 0.0], [0.0, 0.0, 31.632]], "at_a_height_of_0.01_ang": ["Li 0.000 0.000 0.000", "Si 1.955 -1.140 1.198", "Si -0.010 2.264 1.197", "Si 1.954 -1.139 -1.217", "Si -0.010 2.262 -1.217", "Si -1.972 -1.138 1.197", "Si -1.972 -1.138 -1.216", "Si 1.911 1.104 1.974", "Si -1.929 1.104 1.975", "Si -0.009 -2.222 1.974", "Si 1.910 1.103 -1.994", "Si -0.010 -2.222 -1.994", "Si -1.930 1.104 -1.994"], "at_the_reference": ["Li 0.000 0.000 0.000", "Si -1.956 -1.126 1.196", "Si -1.955 -1.126 -1.215", "Si 1.974 -1.125 1.196", "Si 0.010 2.276 1.195", "Si 1.973 -1.124 -1.214", "Si 0.010 2.274 -1.214", "Si 0.010 -2.208 1.977", "Si -1.910 1.117 1.977", "Si 0.010 -2.208 -1.996", "Si -1.910 1.117 -1.996", "Si 1.931 1.118 1.977", "Si 1.931 1.118 -1.996"]}, "run_times": ["r²SCAN relaxation of the perfect crystal, in VASP (4 atoms): 144 s on 16 vCPUs (AMD EPYC).", "r²SCAN relaxation of a fault, with single points of it and of the perfect crystal, in VASP (20 atoms): 182 s on 32 vCPUs (AMD EPYC).", "a search of a guest's sites and forms on the learned potential PET-MAD (240 atoms): 230 s on 16 vCPUs (AMD EPYC).", "r²SCAN runs of the wide cell without a guest, in VASP, 2 runs (240 atoms): 1,404 to 2,358 s each on 32 vCPUs (AMD EPYC).", "r²SCAN relaxation and single point of a guest at one site, in VASP, 12 runs (241 atoms): 3,607 to 18,279 s each on 32 vCPUs (AMD EPYC, Intel Xeon).", "HSE06 single points on r²SCAN's structures, in VASP, 2 runs (241 atoms): 3,344 to 5,731 s each on 32 vCPUs (AMD EPYC).", "PBEsol search for the perfect crystal's volume, in VASP (4 atoms): 27 s on 16 vCPUs (AMD EPYC).", "PBEsol single points on r²SCAN's structures, in VASP, 2 runs (241 atoms): 541 s each on 32 vCPUs (AMD EPYC)."]}